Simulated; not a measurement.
{"property": "nucleation of a metal on a surface: a small cluster, flat against heaped", "metal": "In", "atoms": 6, "substrate": "W(110), with half a layer of O in threefold hollows (2×1)", "series": ["In clusters on W(110), with half a layer of O in threefold hollows (2×1), by the number of atoms", "Clusters of 6 atoms on W(110), with half a layer of O in threefold hollows (2×1), by the metal", "Clusters of 6 In atoms, by the substrate"], "slab": "The slab was cut from the bulk crystal, with 4 atomic layers. The lowest 2 are held at the bulk's places. Its cell has 72 atoms.", "method": "Plane-wave PAW DFT, with a dipole correction, a 3×3 k-mesh and 0.15 eV of Gaussian smearing, from which the energies are extrapolated to none. r²SCAN+rVV10 (cutoff 570 eV) chose the structures. RPBE (510 eV) and PBEsol (510 eV) relaxed those again wherever they give a value, with no wider search. All are on r²SCAN+rVV10's lattice. In the DFT code each final energy had a search for lower electronic states with collinear spins, which doesn't try every magnetic order. There is no spin–orbit, zero-point or thermal term, and no vibrations were calculated. The free atom is in each method's lowest state, which needn't be the real atom's.", "search": "The learned potentials PET-MAD-S v1.6.0 and PET-OMat-S v1.0.0 (with D3) and a third one relaxed 490 random, grown and altered starts, and any that split or came within 4.3 Å of its periodic image was dropped. r²SCAN+rVV10 at 450 eV on a 2×2 k-mesh shifted off Γ began to relax 22 of their low structures, and went on with 6, of which 3 had the full settings. A potential also chose some of the relaxations' steps, but every structure here ends on DFT's own forces (at most 0.06 eV/Å, or 0.08 in the other relaxed methods).", "definitions": "A cluster is heaped if an atom sits on top of others, or stands over 1.2 Å above one and clearly further from the slab, so an upright one counts. Any other is called flat, and can be tilted, puckered or even three-dimensional. Either may be a saddle. One under which a bond of the slab has parted counts apart, as reacted. Reactions, alloying and defects weren't searched for. But for their difference, the energies are of the lower of flat and heaped, and a positive binding is a gain.", "known_errors": "This method missed our own marks against measurements. In r²SCAN+rVV10, dimers' binding on metals had a median error of 47% (0.09 eV; always guessing the measured median gives 34%), too strong in 6 of 14, with the right sign in 10 of 11 changes over 0.1 eV. Lone atoms' binding, nearly all on metals, had a median error of 26% (0.53 eV; always guessing the measured median gives 15%), too strong in 21 of 26, with the right sign in 48 of 62 changes over 0.1 eV. Whether the flat cluster of six is the lower gave the observed wetting in 50 of 59 pairs, and wrongly said 'wets' in 9 and 'does not wet' in 0, while guessing that metals alone are wetted gets 50. No nitride, silica or passivated face was among these. A search of twice the effort from another seed, on 25 random pairs of this sort, ended over 0.1 eV lower for 8 of 129 structures and as much higher for 1 (by at most 1.2 eV, or 11% of that one's binding against free atoms). It found 6 forms that the first hadn't, and missed 3. With a denser mesh (and a metal one layer thicker) or a wider sheet, the binding per atom of 12 clusters of four against free atoms moved by at most 0.09 eV (2%). Heaped less flat moved by at most 0.11 eV (10% of its mean size), but for one case whose new search missed the lowest heap, by 2.0 eV.", "doubts": ["Some of these results are doubtful; see the notes after them."], "note": "Its flat form's atoms differ in height by 1.0 Å, so that form isn't a level layer.", "energies_eV": {"heaped less flat, for the whole cluster (positive if flat is lower)": {"r²SCAN+rVV10": 0.34, "RPBE": 0.16, "PBEsol": 0.3}, "binding per atom, against lone adatoms": {"r²SCAN+rVV10": 0.04, "RPBE": -0.1, "PBEsol": 0.02}, "binding of the last atom, against a lone adatom": {"r²SCAN+rVV10": 0.09, "PBEsol": 0.1}, "binding per atom, against free atoms": {"r²SCAN+rVV10": 2.79, "RPBE": 1.97, "PBEsol": 2.76}, "binding against two clusters, of 4 and 2 atoms": {"r²SCAN+rVV10": -0.14}, "binding against two clusters, of 3 and 3 atoms": {"r²SCAN+rVV10": -0.31, "RPBE": -0.55, "PBEsol": -0.36}}, "agreement_on_the_sign": {"heaped less flat, for the whole cluster (positive if flat is lower)": "all 3 methods agree", "binding per atom, against lone adatoms": "too close to tell, as a value is within 0.04 eV of zero"}, "structures_in_r²SCAN+rVV10": {"surface_cell_ang": [[10.95, 0.0], [-3.65, 10.32]], "flat": {"shape": "three-dimensional", "raised_atoms": 0, "distances_between_neighbours_ang": [3.08, 3.19, 3.2, 3.22, 3.24, 3.25, 3.46], "each_atom's_nearest_in_the_slab_ang": ["O 3.00, W 3.02, W 3.07, W 3.11, O 3.39", "O 2.35", "O 2.65, W 2.97", "O 2.76, W 2.97", "O 2.64, W 3.03", "O 2.55"], "heights_over_the_clean_slab's_highest_atom_but_H_ang": [1.41, 2.37, 1.37, 1.48, 1.4, 1.44], "largest_move_of_a_slab_atom_but_H_ang": 0.15, "bader_charge_e": 1.83, "atoms'_Hirshfeld_moments_muB": [0.0, 0.0, 0.0, 0.0, 0.0, 0.0], "moment_of_the_cell_muB": 0.0, "work_function_eV": 4.21, "binding_within_the_cluster_lifted_off_and_frozen_eV": 7.11, "binding_of_that_frozen_cluster_to_the_slab_eV": 9.64, "distance_to_its_periodic_image_ang": 4.7, "atoms_from_its_middle_ang": ["In 2.96 -1.22 -0.17", "In -0.08 -0.90 0.79", "In 1.63 1.68 -0.21", "In 0.65 4.60 -0.10", "In -2.01 -3.60 -0.17", "In -3.15 -0.57 -0.14"], "nearest_slab_atoms_ang": ["O 0.27 -1.40 -1.48", "O -5.16 -1.38 -1.48", "O -4.27 -3.96 -1.49", "O -0.63 1.19 -1.49", "O -1.57 3.78 -1.53", "W 2.43 3.01 -2.74", "W 1.52 5.60 -2.76", "W -2.14 0.43 -2.77", "W 4.25 -2.14 -2.73", "W -2.96 -4.90 -2.75", "W -1.25 -2.16 -2.76", "W 0.68 0.26 -2.75", "W 3.34 0.43 -2.72", "W 1.60 -2.32 -2.74", "W -4.76 0.30 -2.72", "W -3.86 -2.31 -2.74", "W -1.11 5.46 -2.72", "W -0.32 -4.75 -2.73", "W -0.21 2.85 -2.74", "O 3.92 3.78 -1.53", "O 4.86 1.23 -1.52"]}, "heaped": {"shape": "three-dimensional", "raised_atoms": 1, "distances_between_neighbours_ang": [2.96, 3.03, 3.04, 3.07, 3.09, 3.26, 3.27, 3.67], "each_atom's_nearest_in_the_slab_ang": ["O 2.60, W 2.90", "O 2.65, W 2.92, W 3.01", "O 2.30", "O 2.79, W 2.95", "O 2.72, W 2.98, W 2.99, W 3.11", "O 4.56"], "heights_over_the_clean_slab's_highest_atom_but_H_ang": [1.33, 1.3, 2.26, 1.44, 1.32, 3.86], "largest_move_of_a_slab_atom_but_H_ang": 0.14, "bader_charge_e": 1.59, "atoms'_Hirshfeld_moments_muB": [0.0, 0.0, 0.0, 0.0, 0.0, 0.0], "moment_of_the_cell_muB": 0.0, "work_function_eV": 4.22, "binding_within_the_cluster_lifted_off_and_frozen_eV": 7.33, "binding_of_that_frozen_cluster_to_the_slab_eV": 9.08, "distance_to_its_periodic_image_ang": 5.2, "atoms_from_its_middle_ang": ["In -2.32 -0.48 -0.58", "In 2.50 1.72 -0.62", "In 0.81 -0.51 0.34", "In 1.52 4.66 -0.48", "In -1.09 -3.51 -0.60", "In -1.42 -1.88 1.94"], "nearest_slab_atoms_ang": ["O 1.08 -1.25 -1.82", "O -4.45 -1.27 -1.86", "O 0.17 1.32 -1.82", "O -3.49 -3.83 -1.85", "O -0.78 3.91 -1.87", "W -1.35 0.56 -3.11", "W 3.21 3.13 -3.08", "W 2.30 5.73 -3.11", "W -0.46 -2.02 -3.10", "W -2.18 -4.78 -3.08", "W 1.46 0.39 -3.12", "W -3.96 0.43 -3.05", "W 0.47 -4.62 -3.05", "W -3.09 -2.19 -3.09", "W 4.12 0.55 -3.05", "W 0.56 2.97 -3.08", "W -0.32 5.59 -3.05", "O 1.96 -3.82 -1.87", "O 4.72 3.91 -1.86", "O 5.61 1.34 -1.87"]}}, "lone_adatom": {"binding_against_the_free_atom_eV": {"r²SCAN+rVV10": 2.75, "RPBE": 2.07, "PBEsol": 2.74}, "in_r²SCAN+rVV10": {"each_atom's_nearest_in_the_slab_ang": ["O 2.63, W 3.01"], "heights_over_the_clean_slab's_highest_atom_but_H_ang": [1.44], "largest_move_of_a_slab_atom_but_H_ang": 0.08, "bader_charge_e": 0.45, "atoms'_Hirshfeld_moments_muB": [0.0], "moment_of_the_cell_muB": 0.0, "work_function_eV": 4.77}}, "free_atom's_unpaired_electrons": {"r²SCAN+rVV10": 1.0, "RPBE": 1.0, "PBEsol": 1.0}, "clean_slab_in_r²SCAN+rVV10": {"work_function_eV": 5.13}, "other_runs": "Those of the lone adatom, the clean slab and the other references are in this pair's record of two atoms, and each smaller cluster's in its own.", "notes_on_the_results": {"doubts": ["With 5 and 6 In a learned potential gave a lower structure that came too near its periodic image, such as an endless chain, so a larger cell may hold a lower and longer shape."]}, "run_times": ["relaxations with a learned potential, and not DFT, 5 runs (78 atoms): 1 to 45 s each on one shared H100.", "search for a cluster's structures on the learned potential PET-MAD-S v1.6.0 (78 atoms): 500 s on 8 vCPUs (AMD EPYC).", "search for a cluster's structures on the learned potential PET-OMat-S v1.0.0 (78 atoms): 267 s on 8 vCPUs (Intel Xeon).", "r²SCAN+rVV10 points of a first look at a cluster, in the DFT code, 9 runs (78 atoms): 10 to 13 s each on one H100.", "r²SCAN+rVV10 points of a first look at a cluster (first steps chosen on PET-MAD-S v1.6.0, corrected to them), in the DFT code, 7 runs (78 atoms): 18 to 27 s each on one H100.", "r²SCAN+rVV10 points of a first look at a cluster (first steps chosen on PET-OMat-S v1.0.0, corrected to them), in the DFT code, 6 runs (78 atoms): 15 to 19 s each on one H100.", "r²SCAN+rVV10 points that relax a cluster (first steps chosen on PET-OMat-S v1.0.0, corrected to them), in the DFT code (78 atoms): 21 s on one H100.", "r²SCAN+rVV10 points that relax a cluster (first steps chosen on PET-MAD-S v1.6.0, corrected to them), in the DFT code (78 atoms): 42 s on one H100.", "r²SCAN+rVV10 points that relax a cluster, with the search for lower states (first steps chosen on PET-OMat-S v1.0.0, corrected to them), in the DFT code (78 atoms): 75 s on one H100.", "r²SCAN+rVV10 points that relax a cluster, with the search for lower states (first steps chosen on PET-MAD-S v1.6.0, corrected to them), in the DFT code (78 atoms): 52 s on one H100.", "r²SCAN+rVV10 points that relax a cluster, with the search for lower states, in the DFT code (78 atoms): 46 s on one H100.", "RPBE points that relax a cluster, with the search for lower states (first steps chosen on PET-OMat-S v1.0.0, corrected to them), in the DFT code (78 atoms): 49 s on one H100.", "PBEsol points that relax a cluster, with the search for lower states (first steps chosen on PET-OMat-S v1.0.0, corrected to them), in the DFT code (78 atoms): 50 s on one H100.", "r²SCAN+rVV10 single points of a cluster lifted off its slab, with the search for lower states, in the DFT code, 2 runs (6 atoms): 17 to 21 s each on one H100.", "RPBE points that relax a cluster, with the search for lower states (first steps chosen on PET-MAD-S v1.6.0, corrected to them), in the DFT code (78 atoms): 40 s on one H100.", "PBEsol points that relax a cluster, with the search for lower states (first steps chosen on PET-MAD-S v1.6.0, corrected to them), in the DFT code (78 atoms): 34 s on one H100."]}